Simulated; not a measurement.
{"material": "P-3m1 Ta₂C(01-11) on Pmn2₁ Te₂SO₇(110)", "family": "metals on semiconductors and insulators", "design": {"substrate": "Te2SO7", "film": "Ta2C", "fit": 1}, "method": "One abrupt interface between two stoichiometric slabs in vacuum, at 0 K, with the film strained to the substrate. Indices are on the axes of each space group's standard setting. Each crystal was relaxed beforehand in r²SCAN+rVV10 in VASP. The learned potential PET-MAD ranked its faces and endings, and with D3 chose the arrangement, and but for magnetic metals and some other magnets set the film's thinning and inner displacements and each slab's far face, which DFT holds as they are. r²SCAN+rVV10 in our DFT code (PAW, 480 eV, dipole correction) relaxed up to 6 Å on each side of the interface, and the same atoms of each slab alone, for up to three pairs of endings. The values are those of the pair with the highest work of separation less the cost of its two cuts, which is the potential's less what the bare slabs gain in DFT. Band edges are those of the unstrained bulk crystals in HSE06, plus any spin–orbit shift from r²SCAN in VASP, lined up by the atoms' potentials in each slab's middle, and followed to the interface along any field there.", "check_against_measurements": {"summary": "The barriers were compared with published measurements on 249 pairs, whatever face was measured and with a pair's two barriers related by its measured gap, and were 0.45 eV off for electrons and 0.53 for holes (root mean square), with the largest misses on wide gaps. Their differences between two substrates under one metal beat predicting none, though for electrons only narrowly without the gaps of over 5 eV, but those between two metals on one substrate didn't: they were 0.44 eV off against 0.38, though 70% of those measured at 0.2 eV or more had the right sign. The works were compared with those of 62 pairs, mostly from liquid drops on ceramics or glass and then raised by 28% (the median by which the solid metals' calculated surface energies exceed their liquids' measured surface tensions), and were 0.76 J/m² too high on average, most of all on nitrides, SiC and diamond, and their differences were worse than predicting none (1.04 against 0.54 J/m²). The dipole is unchecked. Where two metals' barriers were calculated to differ by 0.65 eV or more, the measured difference was typically a third of that, so a ranking of metals is the calculation's, and may not hold in real contacts. The 25 electron barriers that were calculated at 0.6 eV or less, with 1.5 eV or more for holes, were 0.5 eV too low on average. About a fifth of the library was added after this comparison: most of its magnets, ordered alloys and semimetals, every crystal of over 24 atoms, and those with Pr, Nd or a noble gas. Eleven electron barriers with those metals, seven of them Cr's, were then 0.77 eV off, or 0.43 without Cr on BN, which was 2.2 eV too low. Three more were stopped unfinished.", "properties": {"electron barrier": {"bar": "missed, with an error in a change of substrate of 0.63 eV, against a bar of 0.40 and 1.31 for predicting no change", "least_change_taken_as_resolved": "0.65 eV"}, "hole barrier": {"bar": "missed, with an error in a change of substrate of 0.80 eV, against a bar of 0.40 and 1.71 for predicting no change", "least_change_taken_as_resolved": "0.8 eV"}}, "failed": {"a barrier's change between two metals on one substrate": "an error of 0.44 eV, against a bar of 0.40 and 0.38 for predicting no change", "work of separation": "an error in a change of 1.04 J/m², against a bar of 0.45 and 0.54 for predicting no change"}}, "known_limit": "Against measurements of liquid metals on crystals with a gap, this method's works of separation did worse than predicting no change. They are those of ideal, clean faces, and can be many times the measured ones, above all on diamond, SiC and nitrides.", "warnings": ["Nothing tests how far the two crystals would react in time, or whether this interface could be grown. Other faces, endings or oxygen contents can give very different values."], "caution": "Some of these results are doubtful; see the notes after them.", "substrate": {"formula": "Te2SO7", "space_group": "Pmn2_1", "lattice_lengths_A": [8.824, 6.931, 4.598], "face": "(110)", "cells_in_the_ending": 1, "outer_planes_before_relaxing": "O₂, O at 0.5 Å, TeS at 1.0 Å, TeO₂ at 1.6 Å", "on_the_relaxed_bare_face": "each element's outermost atom lies at a depth of 0.0 Å for O, 0.9 Å for Te and 1.3 Å for S", "hse06_gap_eV": 4.83, "r2scan_rvv10_gap_without_spin_orbit_coupling_eV": 4.11, "spin_orbit_coupling_included": true, "bare_ionisation_energy_eV": 8.29, "bare_electron_affinity_eV": 3.47}, "film": {"formula": "Ta2C", "space_group": "P-3m1", "lattice_lengths_A": [3.103, 3.103, 4.935], "face": "(01-11)", "cells_in_the_ending": 1, "outer_planes_before_relaxing": "TaC, Ta at 0.4 Å, TaC at 2.5 Å, Ta at 2.7 Å", "on_the_relaxed_bare_face": "each element's outermost atom lies at a depth of 0.0 Å for C and 0.1 Å for Ta", "note": "The lattice lengths are the unstrained crystal's, and the bare levels the strained film's.", "bare_work_function_eV": 4.55}, "fit": "6 cells of Ta₂C(01-11) on 2 of Te₂SO₇(110), with [2-1-10] along [001], in 103.2 Å² and 250 atoms; the film is strained by −0.2% and −1.2% in the plane and +0.6% along its normal", "values": {"electron_barrier_eV": 1.06, "hole_barrier_eV": 3.77, "work_of_separation_J_per_m2": 2.46, "shortest_distance_across_A": 1.99, "interface_dipole_eV": 0.03}, "standard_errors": {}, "definitions": {"electron_barrier_eV": "The substrate's conduction edge less the Fermi level.", "hole_barrier_eV": "The Fermi level less the substrate's valence edge.", "work_of_separation_J_per_m2": "The energy to part the interface into two relaxed slabs, with the film still strained.", "shortest_distance_across_A": "The shortest distance between an atom of the substrate and one of the film.", "interface_dipole_eV": "How far joining raises the film's levels against the substrate's, from where a common vacuum level puts them."}, "search": ["the learned potential PET-MAD, with D3's dispersion, relaxed 32 placings, and has a work of separation of 2.80 J/m² for this one", "Te₂SO₇ ends, before relaxing and in one cell of its face, in O₂, O at 0.5 Å, TeS at 1.0 Å, TeO₂ at 1.6 Å", "Ta₂C ends, before relaxing and in one cell of its face, in TaC, Ta at 0.4 Å, TaC at 2.5 Å, Ta at 2.7 Å"], "other_endings": [], "bonding": "shortest distance across 1.99 Å (Ta–O, the film's atom first); contacts within 1.17 times their covalent radii and 0.7 Å of both atoms' shortest: Ta–O 13.6 per nm² at 1.99–2.70 Å, Ta–S 1.0 per nm² at 2.81 Å", "structure": {"cell_A": [[9.196, 0.0, 0.0], [0.0, 11.221, 0.0], [0.0, 0.0, 46.08]], "symbols": "O O O Te S O Te O O O O O O Te O S Te O O O O O O Te S O Te O O O O O O Te O S Te O O O O O O Te S O Te O O O O O O Te O S Te O O O O O O Te S O Te O O O O O O Te O S Te O O O O O O Te S O Te O O O O O O Te O S Te O O O O O O Te S O Te O O O O O O Te O S Te O O O O O O Te S O Te O O O O O O Te O S Te O O O O O O Te S O Te O O O O O O Te O S Te O O O Ta C Ta Ta C Ta Ta C Ta Ta C Ta Ta C Ta Ta C Ta Ta C Ta Ta C Ta Ta C Ta Ta C Ta Ta C Ta Ta C Ta Ta C Ta Ta C Ta Ta C Ta Ta C Ta Ta C Ta Ta C Ta Ta C Ta Ta C Ta Ta C Ta Ta C Ta Ta C Ta Ta C Ta Ta C Ta Ta C Ta Ta C Ta Ta C Ta Ta C Ta Ta C Ta", "substrate_atoms": 160, "positions_from_the_learned_potential_A": [[0.28, 1.24, 6.94], [1.91, 3.86, 6.57], [3.41, 10.55, 7.21], [4.96, 3.75, 7.44], [4.25, 0.35, 7.89], [0.48, 5.65, 8.07], [2.21, 8.93, 8.31], [3.87, 8.0, 8.28], [0.66, 10.86, 8.73], [3.39, 1.17, 8.81], [1.04, 3.09, 9.33], [3.0, 4.51, 9.45], [1.58, 7.55, 9.61], [4.5, 6.62, 9.61], [2.77, 9.85, 9.9], [1.92, 3.96, 10.25], [2.27, 0.39, 10.59], [1.07, 5.04, 10.83], [4.0, 0.44, 11.41], [2.37, 3.08, 11.33], [0.14, 8.0, 12.21], [1.7, 10.61, 12.27], [3.4, 6.07, 12.69], [4.58, 10.69, 13.07], [4.24, 7.16, 13.28], [0.42, 1.23, 13.68], [2.28, 4.47, 13.84], [4.0, 3.67, 13.96], [0.72, 6.54, 14.07], [3.4, 7.99, 14.2], [1.1, 9.95, 14.9], [3.02, 0.17, 15.03], [1.7, 3.04, 15.14], [4.58, 2.25, 15.25], [2.72, 5.48, 15.42], [1.94, 10.78, 15.82], [2.28, 7.25, 16.03], [1.1, 0.64, 16.41], [4.0, 7.32, 16.83], [2.43, 9.93, 16.89], [0.14, 3.72, 17.66], [1.7, 6.33, 17.72], [3.4, 1.79, 18.14], [4.58, 6.4, 18.52], [4.24, 2.88, 18.73], [0.42, 8.17, 19.13], [2.28, 0.19, 19.29], [4.0, 10.61, 19.41], [0.72, 2.26, 19.52], [3.4, 3.71, 19.65], [1.1, 5.66, 20.35], [3.02, 7.11, 20.48], [1.7, 9.98, 20.59], [4.58, 9.19, 20.7], [2.72, 1.2, 20.87], [1.94, 6.5, 21.27], [2.28, 2.97, 21.48], [1.1, 7.58, 21.86], [4.0, 3.04, 22.28], [2.43, 5.65, 22.34], [9.12, 0.37, 23.14], [1.74, 2.41, 23.41], [3.81, 9.18, 23.71], [4.55, 2.24, 24.0], [4.42, 10.4, 24.34], [9.12, 4.44, 24.31], [2.52, 7.61, 24.65], [4.32, 6.85, 24.84], [1.24, 9.81, 24.12], [3.58, 11.05, 25.32], [1.66, 3.04, 26.16], [3.18, 3.69, 27.93], [1.88, 5.92, 25.62], [4.98, 5.43, 25.96], [2.67, 8.4, 26.38], [2.17, 2.72, 27.46], [0.97, 8.58, 27.54], [0.98, 2.76, 28.5], [3.59, 8.64, 28.97], [2.64, 1.34, 27.66], [4.88, 1.24, 6.94], [6.51, 3.86, 6.57], [8.01, 10.55, 7.21], [0.36, 3.75, 7.44], [8.85, 0.35, 7.89], [5.08, 5.65, 8.07], [6.81, 8.93, 8.31], [8.47, 8.0, 8.28], [5.26, 10.86, 8.73], [7.98, 1.17, 8.81], [5.64, 3.09, 9.33], [7.6, 4.51, 9.45], [6.18, 7.55, 9.61], [9.1, 6.62, 9.61], [7.36, 9.85, 9.9], [6.52, 3.96, 10.25], [6.87, 0.39, 10.59], [5.67, 5.04, 10.83], [8.59, 0.44, 11.41], [6.97, 3.08, 11.33], [4.73, 8.0, 12.21], [6.3, 10.61, 12.27], [8.0, 6.07, 12.69], [9.18, 10.69, 13.07], [8.83, 7.16, 13.28], [5.02, 1.23, 13.68], [6.88, 4.47, 13.84], [8.6, 3.67, 13.96], [5.32, 6.54, 14.07], [8.0, 7.99, 14.2], [5.7, 9.95, 14.9], [7.62, 0.17, 15.03], [6.3, 3.04, 15.14], [9.18, 2.25, 15.25], [7.31, 5.48, 15.42], [6.54, 10.78, 15.82], [6.88, 7.25, 16.03], [5.7, 0.64, 16.41], [8.6, 7.32, 16.83], [7.03, 9.93, 16.89], [4.73, 3.72, 17.66], [6.3, 6.33, 17.72], [8.0, 1.79, 18.14], [9.18, 6.4, 18.52], [8.83, 2.88, 18.73], [5.02, 8.17, 19.13], [6.88, 0.19, 19.29], [8.6, 10.61, 19.41], [5.32, 2.26, 19.52], [8.0, 3.71, 19.65], [5.7, 5.66, 20.35], [7.62, 7.11, 20.48], [6.3, 9.98, 20.59], [9.18, 9.19, 20.7], [7.31, 1.2, 20.87], [6.54, 6.5, 21.27], [6.88, 2.97, 21.48], [5.7, 7.58, 21.86], [8.6, 3.04, 22.28], [7.03, 5.65, 22.34], [4.65, 0.13, 23.17], [6.35, 2.27, 23.37], [8.07, 9.55, 23.75], [9.15, 2.43, 24.04], [9.18, 10.52, 24.21], [4.78, 4.16, 24.6], [7.06, 8.01, 24.65], [8.89, 7.17, 24.75], [5.72, 10.0, 24.9], [8.87, 11.1, 25.5], [5.77, 1.53, 26.37], [7.15, 3.54, 26.59], [6.72, 5.98, 25.53], [0.0, 5.59, 25.81], [7.28, 8.5, 26.46], [6.68, 2.3, 27.16], [5.53, 8.41, 27.57], [5.89, 2.71, 28.48], [8.16, 8.01, 28.94], [7.83, 1.5, 27.68], [5.12, 4.32, 39.48], [5.11, 0.16, 39.51], [3.58, 1.65, 39.2], [5.11, 11.21, 37.21], [3.58, 1.52, 37.08], [5.11, 3.05, 36.89], [3.58, 1.26, 34.9], [5.11, 2.81, 34.7], [3.58, 4.35, 34.5], [5.1, 2.57, 32.49], [3.57, 4.11, 32.32], [3.58, 0.02, 32.2], [3.56, 3.97, 30.15], [2.05, 5.45, 29.92], [5.13, 1.28, 29.91], [6.65, 9.93, 39.48], [6.65, 5.77, 39.51], [5.11, 7.26, 39.2], [6.65, 5.6, 37.21], [5.11, 7.13, 37.08], [6.64, 8.66, 36.89], [5.11, 6.87, 34.9], [6.64, 8.42, 34.7], [5.11, 9.96, 34.5], [6.64, 8.18, 32.48], [5.12, 9.71, 32.31], [5.11, 5.62, 32.17], [5.1, 9.6, 30.14], [3.6, 11.13, 29.97], [6.66, 6.88, 29.8], [8.18, 4.32, 39.48], [8.18, 0.16, 39.51], [6.64, 1.65, 39.2], [8.18, 11.21, 37.21], [6.65, 1.52, 37.08], [8.18, 3.05, 36.89], [6.64, 1.26, 34.9], [8.18, 2.81, 34.7], [6.64, 4.35, 34.5], [8.18, 2.56, 32.49], [6.65, 4.1, 32.31], [6.65, 0.04, 32.19], [6.63, 3.96, 30.18], [5.1, 5.4, 29.88], [8.21, 1.21, 29.71], [0.52, 9.93, 39.48], [0.52, 5.77, 39.51], [8.18, 7.26, 39.2], [0.52, 5.6, 37.21], [8.18, 7.13, 37.08], [0.51, 8.66, 36.89], [8.18, 6.87, 34.9], [0.51, 8.42, 34.7], [8.18, 9.96, 34.5], [0.52, 8.19, 32.48], [8.18, 9.72, 32.34], [8.17, 5.64, 32.19], [8.18, 9.58, 30.21], [6.66, 11.06, 29.93], [0.47, 6.86, 29.83], [2.05, 4.32, 39.48], [2.05, 0.16, 39.51], [0.51, 1.65, 39.2], [2.05, 11.21, 37.21], [0.52, 1.52, 37.08], [2.05, 3.05, 36.89], [0.51, 1.26, 34.9], [2.05, 2.81, 34.7], [0.51, 4.35, 34.5], [2.05, 2.57, 32.5], [0.51, 4.11, 32.33], [0.53, 0.03, 32.19], [0.52, 3.97, 30.21], [8.16, 5.37, 29.91], [2.05, 1.25, 29.84], [3.58, 9.93, 39.48], [3.58, 5.77, 39.51], [2.05, 7.26, 39.2], [3.58, 5.6, 37.21], [2.05, 7.13, 37.08], [3.58, 8.66, 36.89], [2.05, 6.87, 34.9], [3.58, 8.42, 34.7], [2.05, 9.96, 34.5], [3.58, 8.18, 32.51], [2.05, 9.71, 32.3], [2.04, 5.63, 32.18], [2.08, 9.56, 30.09], [0.52, 11.05, 29.92], [3.59, 6.88, 29.9]], "relaxed_positions_A": [[0.28, 1.24, 6.94], [1.91, 3.86, 6.57], [3.41, 10.55, 7.21], [4.96, 3.75, 7.44], [4.25, 0.35, 7.89], [0.48, 5.65, 8.07], [2.21, 8.93, 8.31], [3.87, 8.0, 8.28], [0.66, 10.86, 8.73], [3.39, 1.17, 8.81], [1.04, 3.09, 9.33], [3.0, 4.51, 9.45], [1.58, 7.55, 9.61], [4.5, 6.62, 9.61], [2.77, 9.85, 9.9], [1.92, 3.96, 10.25], [2.27, 0.39, 10.59], [1.07, 5.04, 10.83], [4.0, 0.44, 11.41], [2.37, 3.08, 11.33], [0.14, 8.0, 12.21], [1.7, 10.61, 12.27], [3.4, 6.07, 12.69], [4.58, 10.69, 13.07], [4.24, 7.16, 13.28], [0.42, 1.23, 13.68], [2.28, 4.47, 13.84], [4.0, 3.67, 13.96], [0.72, 6.54, 14.07], [3.4, 7.99, 14.2], [1.1, 9.95, 14.9], [3.02, 0.17, 15.03], [1.7, 3.04, 15.14], [4.58, 2.25, 15.25], [2.72, 5.48, 15.42], [1.94, 10.78, 15.82], [2.28, 7.25, 16.03], [1.1, 0.64, 16.41], [4.0, 7.32, 16.83], [2.43, 9.93, 16.89], [0.14, 3.72, 17.66], [1.7, 6.33, 17.72], [3.4, 1.79, 18.14], [4.58, 6.4, 18.52], [4.24, 2.88, 18.73], [0.42, 8.17, 19.13], [2.28, 0.19, 19.29], [4.0, 10.61, 19.41], [0.72, 2.26, 19.52], [3.4, 3.71, 19.65], [1.1, 5.66, 20.35], [3.02, 7.11, 20.48], [1.7, 9.98, 20.59], [4.58, 9.19, 20.7], [2.72, 1.2, 20.87], [1.94, 6.5, 21.27], [2.28, 2.97, 21.48], [1.1, 7.58, 21.86], [4.0, 3.04, 22.28], [2.43, 5.65, 22.34], [9.11, 0.39, 23.05], [1.74, 2.4, 23.36], [3.92, 9.1, 23.67], [4.58, 2.26, 24.01], [4.51, 10.36, 24.28], [9.19, 4.41, 24.28], [2.62, 7.56, 24.61], [4.37, 6.73, 24.76], [1.36, 9.82, 23.84], [3.67, 10.98, 25.27], [1.51, 3.04, 26.17], [3.09, 3.72, 27.87], [1.96, 5.86, 25.55], [5.1, 5.42, 25.99], [2.71, 8.37, 26.31], [2.1, 2.72, 27.45], [1.01, 8.5, 27.51], [0.95, 2.74, 28.55], [3.59, 8.65, 28.99], [2.56, 1.34, 27.6], [4.88, 1.24, 6.94], [6.51, 3.86, 6.57], [8.01, 10.55, 7.21], [0.36, 3.75, 7.44], [8.85, 0.35, 7.89], [5.08, 5.65, 8.07], [6.81, 8.93, 8.31], [8.47, 8.0, 8.28], [5.26, 10.86, 8.73], [7.98, 1.17, 8.81], [5.64, 3.09, 9.33], [7.6, 4.51, 9.45], [6.18, 7.55, 9.61], [9.1, 6.62, 9.61], [7.36, 9.85, 9.9], [6.52, 3.96, 10.25], [6.87, 0.39, 10.59], [5.67, 5.04, 10.83], [8.59, 0.44, 11.41], [6.97, 3.08, 11.33], [4.73, 8.0, 12.21], [6.3, 10.61, 12.27], [8.0, 6.07, 12.69], [9.18, 10.69, 13.07], [8.83, 7.16, 13.28], [5.02, 1.23, 13.68], [6.88, 4.47, 13.84], [8.6, 3.67, 13.96], [5.32, 6.54, 14.07], [8.0, 7.99, 14.2], [5.7, 9.95, 14.9], [7.62, 0.17, 15.03], [6.3, 3.04, 15.14], [9.18, 2.25, 15.25], [7.31, 5.48, 15.42], [6.54, 10.78, 15.82], [6.88, 7.25, 16.03], [5.7, 0.64, 16.41], [8.6, 7.32, 16.83], [7.03, 9.93, 16.89], [4.73, 3.72, 17.66], [6.3, 6.33, 17.72], [8.0, 1.79, 18.14], [9.18, 6.4, 18.52], [8.83, 2.88, 18.73], [5.02, 8.17, 19.13], [6.88, 0.19, 19.29], [8.6, 10.61, 19.41], [5.32, 2.26, 19.52], [8.0, 3.71, 19.65], [5.7, 5.66, 20.35], [7.62, 7.11, 20.48], [6.3, 9.98, 20.59], [9.18, 9.19, 20.7], [7.31, 1.2, 20.87], [6.54, 6.5, 21.27], [6.88, 2.97, 21.48], [5.7, 7.58, 21.86], [8.6, 3.04, 22.28], [7.03, 5.65, 22.34], [4.69, 0.08, 23.1], [6.36, 2.28, 23.32], [8.19, 9.51, 23.68], [9.15, 2.46, 24.04], [9.3, 10.51, 24.08], [4.8, 4.09, 24.63], [7.17, 7.98, 24.57], [8.97, 7.11, 24.64], [5.83, 9.98, 24.82], [9.08, 11.04, 25.4], [5.84, 1.58, 26.28], [7.24, 3.55, 26.59], [6.8, 5.92, 25.4], [0.09, 5.58, 25.78], [7.37, 8.42, 26.38], [6.75, 2.3, 27.14], [5.6, 8.25, 27.54], [5.97, 2.68, 28.45], [8.24, 8.06, 28.96], [7.86, 1.44, 27.64], [5.13, 4.33, 39.51], [5.13, 0.18, 39.54], [3.59, 1.67, 39.23], [5.13, 11.23, 37.24], [3.59, 1.54, 37.11], [5.12, 3.07, 36.92], [3.59, 1.28, 34.93], [5.12, 2.82, 34.73], [3.59, 4.37, 34.53], [5.12, 2.59, 32.55], [3.59, 4.13, 32.36], [3.58, 0.06, 32.22], [3.57, 3.95, 30.19], [2.06, 5.43, 29.92], [5.12, 1.32, 29.93], [6.66, 9.94, 39.51], [6.66, 5.79, 39.54], [5.12, 7.28, 39.23], [6.66, 5.62, 37.24], [5.13, 7.15, 37.11], [6.66, 8.68, 36.92], [5.12, 6.89, 34.93], [6.66, 8.43, 34.73], [5.13, 9.98, 34.53], [6.65, 8.21, 32.53], [5.13, 9.74, 32.35], [5.14, 5.65, 32.19], [5.09, 9.59, 30.18], [3.61, 11.14, 29.99], [6.68, 6.89, 29.8], [8.19, 4.33, 39.51], [8.19, 0.18, 39.54], [6.66, 1.67, 39.23], [8.19, 11.23, 37.24], [6.66, 1.54, 37.11], [8.19, 3.07, 36.92], [6.66, 1.28, 34.93], [8.19, 2.82, 34.73], [6.66, 4.37, 34.53], [8.19, 2.58, 32.54], [6.66, 4.12, 32.35], [6.67, 0.07, 32.21], [6.63, 3.96, 30.22], [5.1, 5.4, 29.87], [8.23, 1.22, 29.7], [0.53, 9.94, 39.51], [0.53, 5.79, 39.54], [8.19, 7.28, 39.23], [0.53, 5.62, 37.24], [8.19, 7.15, 37.11], [0.53, 8.68, 36.92], [8.19, 6.89, 34.93], [0.53, 8.43, 34.73], [8.19, 9.98, 34.53], [0.54, 8.21, 32.53], [8.2, 9.76, 32.38], [8.17, 5.67, 32.2], [8.18, 9.57, 30.27], [6.67, 11.05, 29.94], [0.48, 6.87, 29.87], [2.06, 4.33, 39.51], [2.06, 0.18, 39.54], [0.53, 1.67, 39.23], [2.06, 11.23, 37.24], [0.53, 1.54, 37.11], [2.06, 3.07, 36.92], [0.53, 1.28, 34.93], [2.06, 2.82, 34.73], [0.53, 4.37, 34.53], [2.06, 2.59, 32.55], [0.51, 4.13, 32.37], [0.54, 0.06, 32.21], [0.52, 3.96, 30.25], [8.18, 5.36, 29.91], [2.08, 1.28, 29.86], [3.6, 9.94, 39.51], [3.59, 5.79, 39.54], [2.06, 7.28, 39.23], [3.59, 5.62, 37.24], [2.06, 7.15, 37.11], [3.59, 8.68, 36.92], [2.06, 6.89, 34.93], [3.59, 8.43, 34.73], [2.06, 9.98, 34.53], [3.59, 8.21, 32.54], [2.06, 9.73, 32.33], [2.04, 5.65, 32.21], [2.1, 9.58, 30.13], [0.52, 11.04, 29.93], [3.6, 6.9, 29.94]], "largest_force_eV_per_A": 0.159}, "notes_on_the_results": {"warnings": ["The joined cell has rearranged, moving an atom of O in Te₂SO₇ by 2.3 Å, and another search could end elsewhere.", "The crystals have begun to react or mix, and the values include that. These atoms have lost at least half of their shortest bonds to their own crystal, and are bonded to the other: 2 Te of Te₂SO₇ (from O to Ta) and 2 O of Te₂SO₇ (from Te to Ta)."]}, "run_times": ["structure search with the learned potential PET-MAD and D3 (250 atoms): 1,033 s on 16 vCPUs (AMD EPYC).", "r²SCAN+rVV10 potentials and edges of a bulk crystal in our DFT code (20 atoms): 8 s on 16 vCPUs (AMD EPYC).", "HSE06 band edges of a bulk crystal in our DFT code (20 atoms): 12 s on 16 vCPUs (Intel Xeon).", "r²SCAN+rVV10 relaxation of a slab in our DFT code, 3 runs (90 to 250 atoms): 134 to 1,927 s each on 16 vCPUs (AMD EPYC, Intel Xeon).", "r²SCAN+rVV10 single point of a slab in our DFT code (250 atoms): 337 s on 60 vCPUs (AMD EPYC).", "r²SCAN+rVV10 single point of a slab in our DFT code, 2 runs (90 to 160 atoms): 55 to 236 s each on 16 vCPUs (AMD EPYC, Intel Xeon)."]}